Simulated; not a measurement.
{"material": "Pm-3m AuZn(110) on I-42d AgGaTe₂(110)", "family": "metals on semiconductors and insulators", "design": {"substrate": "AgGaTe2", "film": "AuZn", "fit": 1}, "method": "One abrupt interface between two stoichiometric slabs in vacuum, at 0 K, with the film strained to the substrate. Indices are on the axes of each space group's standard setting. Each crystal was relaxed beforehand in r²SCAN+rVV10 in VASP. The learned potential PET-MAD ranked its faces and endings, and with D3 chose the arrangement, and but for magnetic metals and some other magnets set the film's thinning and inner displacements and each slab's far face, which DFT holds as they are. r²SCAN+rVV10 in our DFT code (PAW, 480 eV, dipole correction) relaxed up to 6 Å on each side of the interface, and the same atoms of each slab alone, for up to three pairs of endings. The values are those of the pair with the highest work of separation less the cost of its two cuts, which is the potential's less what the bare slabs gain in DFT. Band edges are those of the unstrained bulk crystals in HSE06, plus any spin–orbit shift from r²SCAN in VASP, lined up by the atoms' potentials in each slab's middle, and followed to the interface along any field there.", "check_against_measurements": {"summary": "The barriers were compared with published measurements on 249 pairs, whatever face was measured and with a pair's two barriers related by its measured gap, and were 0.45 eV off for electrons and 0.53 for holes (root mean square), with the largest misses on wide gaps. Their differences between two substrates under one metal beat predicting none, though for electrons only narrowly without the gaps of over 5 eV, but those between two metals on one substrate didn't: they were 0.44 eV off against 0.38, though 70% of those measured at 0.2 eV or more had the right sign. The works were compared with those of 62 pairs, mostly from liquid drops on ceramics or glass and then raised by 28% (the median by which the solid metals' calculated surface energies exceed their liquids' measured surface tensions), and were 0.76 J/m² too high on average, most of all on nitrides, SiC and diamond, and their differences were worse than predicting none (1.04 against 0.54 J/m²). The dipole is unchecked. Where two metals' barriers were calculated to differ by 0.65 eV or more, the measured difference was typically a third of that, so a ranking of metals is the calculation's, and may not hold in real contacts. The 25 electron barriers that were calculated at 0.6 eV or less, with 1.5 eV or more for holes, were 0.5 eV too low on average. About a fifth of the library was added after this comparison: most of its magnets, ordered alloys and semimetals, every crystal of over 24 atoms, and those with Pr, Nd or a noble gas. Eleven electron barriers with those metals, seven of them Cr's, were then 0.77 eV off, or 0.43 without Cr on BN, which was 2.2 eV too low. Three more were stopped unfinished.", "properties": {"electron barrier": {"bar": "missed, with an error in a change of substrate of 0.63 eV, against a bar of 0.40 and 1.31 for predicting no change", "least_change_taken_as_resolved": "0.65 eV"}, "hole barrier": {"bar": "missed, with an error in a change of substrate of 0.80 eV, against a bar of 0.40 and 1.71 for predicting no change", "least_change_taken_as_resolved": "0.8 eV"}}, "failed": {"a barrier's change between two metals on one substrate": "an error of 0.44 eV, against a bar of 0.40 and 0.38 for predicting no change", "work of separation": "an error in a change of 1.04 J/m², against a bar of 0.45 and 0.54 for predicting no change"}}, "warnings": ["Nothing tests how far the two crystals would react in time, or whether this interface could be grown. Other faces, endings or oxygen contents can give very different values."], "caution": "Some of these results are doubtful; see the notes after them.", "substrate": {"formula": "AgGaTe2", "space_group": "I-42d", "lattice_lengths_A": [6.32, 6.32, 12.068], "face": "(110)", "cells_in_the_ending": 1, "outer_planes_before_relaxing": "AgGaTe₂, AgGaTe₂ at 2.3 Å", "on_the_relaxed_bare_face": "each element's outermost atom lies at a depth of 0.0 Å for Te, 1.2 Å for Ga and 1.2 Å for Ag", "hse06_gap_eV": 1.06, "r2scan_rvv10_gap_without_spin_orbit_coupling_eV": 0.77, "spin_orbit_coupling_included": true, "bare_ionisation_energy_eV": 5.2, "bare_electron_affinity_eV": 4.14}, "film": {"formula": "AuZn", "space_group": "Pm-3m", "lattice_lengths_A": [3.14, 3.14, 3.14], "face": "(110)", "cells_in_the_ending": 1, "outer_planes_before_relaxing": "AuZn, AuZn at 2.2 Å", "on_the_relaxed_bare_face": "each element's outermost atom lies at a depth of 0.0 Å for Zn and 0.1 Å for Au", "note": "The lattice lengths are the unstrained crystal's, and the bare levels the strained film's.", "bare_work_function_eV": 4.89}, "fit": "4 cells of AuZn(110) on 1 of AgGaTe₂(110), with [1-1-2] along [1-11], in 53.9 Å² and 88 atoms; the film is strained by +0.6% and −3.9% in the plane and +2.6% along its normal", "values": {"electron_barrier_eV": 0.46, "hole_barrier_eV": 0.59, "work_of_separation_J_per_m2": 0.92, "shortest_distance_across_A": 2.52, "interface_dipole_eV": 0.29}, "standard_errors": {}, "definitions": {"electron_barrier_eV": "The substrate's conduction edge less the Fermi level.", "hole_barrier_eV": "The Fermi level less the substrate's valence edge.", "work_of_separation_J_per_m2": "The energy to part the interface into two relaxed slabs, with the film still strained.", "shortest_distance_across_A": "The shortest distance between an atom of the substrate and one of the film.", "interface_dipole_eV": "How far joining raises the film's levels against the substrate's, from where a common vacuum level puts them."}, "search": ["the learned potential PET-MAD, with D3's dispersion, relaxed 32 placings, and has a work of separation of 0.92 J/m² for this one", "AgGaTe₂ ends, before relaxing and in one cell of its face, in AgGaTe₂, AgGaTe₂ at 2.3 Å", "AuZn ends, before relaxing and in one cell of its face, in AuZn, AuZn at 2.2 Å"], "other_endings": [], "bonding": "shortest distance across 2.52 Å (Au–Ga, the film's atom first); contacts within 1.17 times their covalent radii and 0.7 Å of both atoms' shortest: Au–Ga 3.7 per nm² at 2.52–2.99 Å, Zn–Te 5.6 per nm² at 2.67–2.92 Å, Au–Ag 3.7 per nm² at 2.81–2.84 Å, Zn–Ag 3.7 per nm² at 2.82–3.04 Å", "structure": {"cell_A": [[7.508, 0.0, 0.0], [-2.189, 7.182, 0.0], [0.0, 0.0, 48.0]], "symbols": "Te Ag Ga Te Te Ag Ga Te Te Ag Ga Te Te Ag Ga Te Te Ag Ga Te Te Ag Ga Te Te Ag Ga Te Te Ag Ga Te Te Ag Ga Te Te Ag Ga Te Au Zn Au Zn Au Zn Au Zn Au Zn Au Zn Au Zn Au Zn Au Zn Au Zn Au Zn Au Zn Au Zn Au Zn Au Zn Au Zn Au Zn Au Zn Au Zn Au Zn Au Zn Au Zn Au Zn Au Zn", "substrate_atoms": 40, "positions_from_the_learned_potential_A": [[-1.16, 6.2, 6.74], [3.17, 0.16, 7.96], [6.06, 3.99, 7.89], [3.78, 2.85, 7.35], [0.12, 2.63, 9.46], [-1.96, 6.93, 9.29], [2.58, 3.6, 9.55], [2.8, 6.22, 9.66], [3.82, 2.63, 11.68], [-1.09, 3.59, 11.76], [3.75, 0.0, 11.76], [-0.93, 6.35, 11.84], [2.82, 6.35, 13.92], [2.66, 3.59, 14.0], [7.51, 0.0, 14.0], [0.07, 2.63, 14.08], [-1.02, 6.22, 16.15], [3.75, -0.0, 16.23], [-1.09, 3.59, 16.23], [3.92, 2.76, 16.31], [0.16, 2.76, 18.39], [-0.0, 0.0, 18.47], [2.66, 3.59, 18.47], [2.73, 6.22, 18.54], [3.82, 2.63, 20.62], [-1.09, 3.59, 20.7], [3.75, 0.0, 20.7], [-0.93, 6.35, 20.78], [2.84, 6.32, 22.84], [2.69, 3.56, 22.97], [-2.18, 7.18, 22.96], [0.09, 2.63, 22.99], [-1.07, 6.22, 25.18], [3.7, 0.01, 25.06], [6.38, 3.59, 25.09], [3.92, 2.73, 25.3], [0.21, 2.71, 27.2], [-2.12, 7.06, 27.66], [2.84, 3.52, 27.6], [2.69, 6.2, 27.38], [5.24, 4.14, 41.19], [2.7, 3.24, 41.26], [3.91, 2.34, 38.89], [4.03, 5.04, 38.93], [5.24, 4.14, 36.64], [2.7, 3.24, 36.64], [3.88, 2.28, 34.46], [4.0, 5.0, 34.32], [5.38, 4.34, 32.01], [2.9, 3.4, 32.21], [4.06, 2.7, 29.67], [4.37, 5.39, 29.66], [0.16, 2.34, 41.19], [5.13, 1.44, 41.26], [6.34, 0.55, 38.89], [6.45, 3.24, 38.93], [0.16, 2.34, 36.64], [5.12, 1.44, 36.64], [6.3, 0.51, 34.38], [6.4, 3.22, 34.34], [0.29, 2.54, 32.11], [5.18, 1.71, 32.17], [6.46, 0.95, 30.06], [-0.94, 3.58, 29.56], [2.82, 5.93, 41.19], [0.28, 5.04, 41.26], [1.49, 4.14, 38.89], [1.61, 6.83, 38.93], [2.82, 5.93, 36.64], [0.28, 5.03, 36.64], [1.46, 4.08, 34.41], [1.62, 6.75, 34.35], [3.0, 6.14, 31.97], [0.39, 5.25, 32.24], [1.62, 4.34, 30.13], [3.95, 0.03, 29.72], [2.58, 0.55, 41.19], [5.36, 6.83, 41.26], [-0.94, 5.93, 38.89], [1.37, 1.45, 38.93], [2.58, 0.55, 36.64], [5.36, 6.83, 36.64], [-0.98, 5.91, 34.44], [1.32, 1.41, 34.37], [2.74, 0.71, 32.16], [-1.99, 7.02, 32.16], [-0.64, 6.17, 29.89], [1.61, 1.61, 29.87]], "relaxed_positions_A": [[-1.16, 6.2, 6.74], [3.17, 0.16, 7.96], [6.06, 3.99, 7.89], [3.78, 2.85, 7.35], [0.12, 2.63, 9.46], [-1.96, 6.93, 9.29], [2.58, 3.6, 9.55], [2.8, 6.22, 9.66], [3.82, 2.63, 11.68], [-1.09, 3.59, 11.76], [3.75, 0.0, 11.76], [-0.93, 6.35, 11.84], [2.82, 6.35, 13.92], [2.66, 3.59, 14.0], [7.51, 0.0, 14.0], [0.07, 2.63, 14.08], [-1.02, 6.22, 16.15], [3.75, 0.0, 16.23], [-1.09, 3.59, 16.23], [3.92, 2.76, 16.31], [0.16, 2.76, 18.39], [0.0, 0.0, 18.47], [2.66, 3.59, 18.47], [2.73, 6.22, 18.54], [3.82, 2.63, 20.62], [-1.09, 3.59, 20.7], [3.75, 0.0, 20.7], [-0.93, 6.35, 20.78], [2.86, 6.31, 22.8], [2.7, 3.55, 22.97], [-2.17, 7.19, 22.95], [0.09, 2.64, 22.98], [-1.08, 6.24, 25.16], [3.7, -0.01, 25.02], [6.36, 3.6, 25.07], [3.91, 2.72, 25.29], [0.23, 2.77, 27.15], [-2.05, 7.12, 27.71], [2.88, 3.53, 27.61], [2.72, 6.21, 27.37], [5.26, 4.16, 41.27], [2.72, 3.27, 41.35], [3.93, 2.37, 38.97], [4.04, 5.07, 39.01], [5.26, 4.16, 36.73], [2.71, 3.27, 36.73], [3.86, 2.25, 34.5], [4.01, 4.98, 34.36], [5.4, 4.33, 31.95], [2.93, 3.41, 32.24], [4.01, 2.71, 29.71], [4.37, 5.35, 29.61], [0.17, 2.37, 41.27], [5.14, 1.47, 41.35], [6.35, 0.57, 38.97], [6.47, 3.27, 39.01], [0.17, 2.37, 36.73], [5.14, 1.47, 36.73], [6.28, 0.5, 34.42], [6.38, 3.22, 34.37], [0.3, 2.53, 32.13], [5.18, 1.7, 32.17], [6.53, 0.89, 30.14], [-1.01, 3.56, 29.42], [2.83, 5.96, 41.27], [0.29, 5.06, 41.35], [1.5, 4.17, 38.97], [1.62, 6.86, 39.01], [2.83, 5.96, 36.73], [0.29, 5.06, 36.73], [1.47, 4.07, 34.41], [1.6, 6.74, 34.37], [3.02, 6.12, 31.92], [0.36, 5.28, 32.29], [1.53, 4.31, 30.16], [3.95, 0.01, 29.66], [2.6, 0.57, 41.27], [5.37, 6.86, 41.35], [-0.92, 5.96, 38.97], [1.38, 1.48, 39.01], [2.6, 0.57, 36.73], [5.37, 6.86, 36.73], [-0.97, 5.9, 34.56], [1.32, 1.4, 34.43], [2.74, 0.74, 32.1], [-1.96, 6.99, 32.29], [-0.68, 6.17, 29.97], [1.61, 1.59, 29.8]], "largest_force_eV_per_A": 0.027}, "notes_on_the_results": {"known_limit": "Against measurements of liquid metals on crystals with a gap, this method's works of separation did worse than predicting no change. They are those of ideal, clean faces, and can be many times the measured ones, above all on diamond, SiC and nitrides. Our DFT code often warns that a k-mesh, which is shifted off Γ, lacks the crystal's symmetry. For 107 bulk crystals with that warning, the HSE06 gaps were within 0.1 eV of VASP's. Its effect on the slabs is untested. "}, "run_times": ["structure search with the learned potential PET-MAD and D3 (88 atoms): 119 s on 16 vCPUs (AMD EPYC).", "r²SCAN+rVV10 potentials and edges of a bulk crystal in our DFT code (8 atoms): 8 s on 16 vCPUs (AMD EPYC).", "HSE06 band edges of a bulk crystal in our DFT code (8 atoms): 13 s on 16 vCPUs (AMD EPYC).", "r²SCAN+rVV10 relaxation of a slab in our DFT code, 3 runs (40 to 88 atoms): 29 to 143 s each on 16 vCPUs (AMD EPYC).", "r²SCAN+rVV10 single point of a slab in our DFT code, 3 runs (40 to 88 atoms): 68 to 316 s each on 16 vCPUs (AMD EPYC)."]}